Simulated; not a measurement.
{"formula": "Ba2AgGaS4", "space_group": "P2_1/c", "property": "orbital make-up of the electronic states", "method": {"name": "r²SCAN+rVV10, with Löwdin's projections of the states", "program": "our DFT code", "known_error": "In our tests on 61 crystals, our DFT code and VASP agreed within 0.05 eV on a centre and 1 point on a share nine times in ten, but another choice of orbitals often changes a share by 10 to 60% of itself, and typically moves a centre by 0.1 eV, or by 0.3 for an early metal's d and 0.7 for a metal's p."}, "notes": ["Our DFT code projects the states on free atoms' orbitals, made orthogonal by Löwdin's method, and our own script averages over energy, so counts and shares are approximate.", "A shell's centre is the mean energy of the middle 80% of its filled states, over all its element's atoms, and its marks are the means around their 10% and 90% points. Its count includes its share of the bonds, so a formally empty shell has one too.", "Energies are from the valence-band top, and states are counted down to −12 eV, or −17 for Ba 5p, Ga 4s, Ga 4p and S 3p. A shell may have gaps between its marks, so its centre is a mean and needn't be a level. Weight in a distant band can pull a mark far out, and the centre too.", "The shares of the highest filled and the lowest empty state are means over any states that are degenerate with them. Those within 0.3 eV can differ, since a flatter band nearby can outweigh that state.", "The rest of the states lies in shells that aren't named, such as most elements' outer s, or in no orbital, as between the atoms. Most metals' empty p shells aren't projected on, so their neighbours' counts and shares take in part of that weight.", "The empty d shell of Ba is projected on for the shares, and not for the counts.", "The d shell of Ba is wide enough to take in part of the neighbours' states, so its weight in the filled states can be too high.", "These states are calculated without spin–orbit coupling, which would split Ba 5p.", "The remaining notes are on the crystal's structure and ground state.", "r²SCAN+rVV10 puts Cu's and Ag's filled d levels too high, so such a compound's gap is typically 0.6 to 1.1 eV too narrow, and can close."], "structure": {"cell": {"a": 8.274, "b": 7.074, "c": 14.535, "beta": 106.61}, "sites": [["Ag", "4e", 0.1867, 0.2253, 0.1222], ["Ba", "4e", 0.06, 0.209, 0.3739], ["Ba", "4e", 0.4422, 0.706, 0.1367], ["Ga", "4e", 0.3062, 0.731, 0.366], ["S", "4e", 0.1228, 0.7404, 0.9582], ["S", "4e", 0.2438, 0.5354, 0.7519], ["S", "4e", 0.2538, 0.0255, 0.7692], ["S", "4e", 0.418, 0.2397, 0.5446]], "relaxed_in": "r²SCAN+rVV10", "starting_structure": "a guess, made by putting other elements into another crystal's structure, and relaxing or resizing it with learned potentials"}, "values": {"filled_shells": {"Ag 4d": {"electrons_per_atom": 9.8, "centre_eV": -3.19, "lower_mark_eV": -4.1, "upper_mark_eV": -1.2}, "Ba 5p": {"electrons_per_atom": 6.0, "centre_eV": -12.12, "lower_mark_eV": -13.0, "upper_mark_eV": -11.1}, "Ga 4s": {"electrons_per_atom": 1.0, "centre_eV": -7.83, "lower_mark_eV": -13.4, "upper_mark_eV": -4.2}, "Ga 4p": {"electrons_per_atom": 1.8, "centre_eV": null, "lower_mark_eV": null, "upper_mark_eV": -1.9}, "S 3p": {"electrons_per_atom": 5.1, "centre_eV": -1.95, "lower_mark_eV": -4.5, "upper_mark_eV": -0.6}}, "shares_within_0.3_eV_of_the_valence_band_top_percent": {"S 3p": 82, "Ag 4d": 12, "Ba 5d": 2, "Ga 4p": 1, "the rest": 3}, "shares_within_0.3_eV_of_the_conduction_band_bottom_percent": {"Ba 5d": 54, "S 3p": 9, "Ga 4s": 7, "Ga 4p": 4, "Ag 4d": 1, "the rest": 24}, "shares_of_the_highest_filled_state_percent": {"S 3p": 86, "Ag 4d": 9, "Ba 5d": 3, "Ga 4p": 1, "the rest": 2}, "shares_of_the_lowest_empty_state_percent": {"Ba 5d": 82, "Ga 4p": 5, "S 3p": 3, "Ga 4s": 1, "the rest": 8}}, "ground_state": {"method": "r²SCAN+rVV10", "program": "our DFT code", "energy_above_hull_meV_per_atom": 0, "magnetic_order": "none"}, "notes_on_the_results": {"notes": ["Part of Ga 4p lies far down, among the s bands, which pull its lower mark down to −12.7 eV, and can pull its centre too, which comes out at −6.31 eV, so neither is given as a value.", "The highest energy at which Ba 5p holds most of the states is −11.69 eV, with no empty range between that and the next filled states."]}, "run_times": {"this_property": ["Our DFT code, r²SCAN+rVV10 single point with density of states, 2 runs (32 atoms, 48 k-points, 224-point k-mesh for the density of states): 2.3 min each on 16 vCPUs (AMD EPYC).", "Of these, the runs added for the analysis of the shells (methods run: r²SCAN+rVV10) used 37 vCPU-minutes.", "Of these, the runs added for the analysis of the band edges (methods run: r²SCAN+rVV10) used 36 vCPU-minutes.", "A calculation may also rest on runs that weren't added for it."]}}